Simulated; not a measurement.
{"material": "R-3m SrNiF₆(10-10) on P-31m CdAs₂O₆(10-10)", "family": "junctions of semiconductors and insulators", "design": {"substrate": "CdAs2O6", "film": "SrNiF6", "fit": 1}, "method": "One abrupt interface between two stoichiometric slabs in vacuum, at 0 K, with the film strained to the substrate. Indices are on the axes of each space group's standard setting. Each crystal was relaxed beforehand in r²SCAN+rVV10 in VASP. The learned potential PET-MAD ranked its faces and endings, and with D3 chose the arrangement, and but for magnetic metals and some other magnets set the film's thinning and inner displacements and each slab's far face, which DFT holds as they are. r²SCAN+rVV10 in our DFT code (PAW, 480 eV, dipole correction) relaxed up to 6 Å on each side of the interface, and the same atoms of each slab alone, for up to three pairs of endings. The values are those of the pair with the highest work of separation less the cost of its two cuts, which is the potential's less what the bare slabs gain in DFT. Band edges are those of the unstrained bulk crystals in HSE06, plus any spin–orbit shift from r²SCAN in VASP, lined up by the atoms' potentials in each slab's middle, and followed to the interface along any field there.", "check_against_measurements": {"summary": "The valence offsets were compared with published measurements on 103 pairs, whatever face was measured, and the conduction offsets on 40, many of them derived from measured gaps. They were 0.91 and 0.93 eV off (root mean square). Half of the valence offsets were within 0.38 eV, but 19 missed by over 1 eV, and the worst by 3.9 eV. Sorted afterwards, those with a face that is said to be made neutral by a partly filled plane, or with a warning of a field, did no better than predicting no change, and those with a gap of over 6 eV were about 1.2 eV off. The work and the dipole are unchecked. About a fifth of the library was added after this comparison: most of its magnets, ordered alloys and semimetals, every crystal of over 24 atoms, and those with Pr, Nd or a noble gas.", "properties": {"valence offset": {"bar": "missed, with a mean error in a change of 0.92 eV, against a bar of 0.35 and 1.76 for predicting no change", "least_change_taken_as_resolved": "0.95 eV"}, "conduction offset": {"bar": "missed, with a mean error in a change of 0.70 eV, against a bar of 0.35 and 1.42 for predicting no change", "least_change_taken_as_resolved": "0.95 eV"}}}, "warnings": ["Nothing tests how far the two crystals would react in time, or whether this interface could be grown. Other faces, endings or oxygen contents can give very different values."], "caution": "Some of these results are doubtful; see the notes after them.", "substrate": {"formula": "CdAs2O6", "space_group": "P-31m", "lattice_lengths_A": [4.844, 4.844, 4.877], "face": "(10-10)", "cells_in_the_ending": 1, "outer_planes_before_relaxing": "AsO₂, CdO₂ at 1.6 Å, AsO₂ at 3.1 Å", "on_the_relaxed_bare_face": "each element's outermost atom lies at a depth of 0.0 Å for O, 1.1 Å for As and 2.0 Å for Cd", "hse06_gap_eV": 4.22, "r2scan_rvv10_gap_without_spin_orbit_coupling_eV": 3.05, "spin_orbit_coupling_included": true, "bare_ionisation_energy_eV": 10.48, "bare_electron_affinity_eV": 6.26}, "film": {"formula": "SrNiF6", "space_group": "R-3m", "lattice_lengths_A": [7.042, 7.042, 6.602], "face": "(10-10)", "cells_in_the_ending": 1, "outer_planes_before_relaxing": "F, F₂ at 0.7 Å, SrNi at 1.4 Å, F₃ at 2.1 Å (the cut goes through a plane of F₃, and leaves it partly filled, with F)", "on_the_relaxed_bare_face": "each element's outermost atom lies at a depth of 0.0 Å for F, 1.3 Å for Ni and 1.5 Å for Sr", "note": "The lattice lengths are the unstrained crystal's, and the bare levels the strained film's.", "hse06_gap_eV": 3.84, "r2scan_rvv10_gap_without_spin_orbit_coupling_eV": 2.03, "spin_orbit_coupling_included": true, "bare_ionisation_energy_eV": 10.86, "bare_electron_affinity_eV": 7.03}, "fit": "1 cell of SrNiF₆(10-10) on 2 of CdAs₂O₆(10-10), with [0001] along [1-21-3], in 47.3 Å² and 162 atoms; the film is strained by +4.1% and −2.4% in the plane and +0.1% along its normal", "values": {"valence_offset_eV": -0.73, "conduction_offset_eV": -1.11, "work_of_separation_J_per_m2": 0.37, "shortest_distance_across_A": 2.49, "interface_dipole_eV": -0.35, "alignment": "staggered (type II), with the lower conduction edge in SrNiF₆ and the higher valence edge in CdAs₂O₆"}, "standard_errors": {}, "definitions": {"valence_offset_eV": "The film's valence edge less the substrate's.", "conduction_offset_eV": "The film's conduction edge less the substrate's.", "work_of_separation_J_per_m2": "The energy to part the interface into two relaxed slabs, with the film still strained.", "shortest_distance_across_A": "The shortest distance between an atom of the substrate and one of the film.", "interface_dipole_eV": "How far joining raises the film's levels against the substrate's, from where a common vacuum level puts them."}, "search": ["the learned potential PET-MAD, with D3's dispersion, relaxed 32 placings, and has a work of separation of 0.44 J/m² for this one", "CdAs₂O₆ ends, before relaxing and in one cell of its face, in AsO₂, CdO₂ at 1.6 Å, AsO₂ at 3.1 Å", "SrNiF₆ ends, before relaxing and in one cell of its face, in F, F₂ at 0.7 Å, SrNi at 1.4 Å, F₃ at 2.1 Å (the cut goes through a plane of F₃, and leaves it partly filled, with F)"], "other_endings": [], "bonding": "shortest distance across 2.49 Å (Sr–O, the film's atom first); contacts within 1.17 times their covalent radii and 0.7 Å of both atoms' shortest: Sr–O 2.1 per nm² at 2.49 Å", "structure": {"cell_A": [[4.844, 4.877, 0.0], [-4.844, 4.877, 0.0], [0.0, 0.0, 56.0]], "symbols": "O O As Cd O O As O O O O As Cd O O As O O O O As Cd O O As O O O O As Cd O O As O O O O As Cd O O As O O O O As Cd O O As O O O O As Cd O O As O O O O As Cd O O As O O O O As Cd O O As O O O O As Cd O O As O O F F F Sr Ni F F F F F F Sr Ni F F F F F F Sr Ni F F F F F F Sr Ni F F F F F F Sr Ni F F F F F F Sr Ni F F F F F F Sr Ni F F F F F F Sr Ni F F F F F F Sr Ni F F F", "substrate_atoms": 90, "positions_from_the_learned_potential_A": [[-1.24, 6.32, 7.61], [1.26, 3.41, 7.59], [-2.42, 7.31, 8.21], [-0.0, 4.88, 9.21], [3.12, 3.44, 9.53], [-3.12, 6.31, 9.53], [-2.42, 7.31, 10.94], [0.92, 3.47, 11.05], [-0.92, 6.28, 11.05], [-3.33, 6.3, 12.14], [3.33, 3.46, 12.14], [-0.0, 2.44, 12.28], [-2.42, 4.88, 13.68], [0.6, 3.46, 13.68], [-0.6, 6.29, 13.68], [-0.0, 7.32, 15.08], [3.33, 3.46, 15.26], [-3.33, 6.29, 15.26], [-0.91, 6.29, 16.3], [0.91, 3.46, 16.3], [-2.42, 7.32, 16.48], [-0.0, 4.88, 17.87], [3.02, 3.46, 17.87], [-3.02, 6.29, 17.87], [2.42, 2.44, 19.27], [0.91, 3.46, 19.45], [-0.91, 6.29, 19.45], [-3.33, 6.29, 20.49], [3.33, 3.46, 20.49], [0.0, 2.44, 20.67], [-2.42, 4.88, 22.07], [0.6, 3.46, 22.07], [-0.6, 6.29, 22.07], [-0.01, 7.32, 23.48], [3.31, 3.45, 23.66], [-3.34, 6.3, 23.64], [-0.93, 6.26, 24.66], [0.92, 3.45, 24.74], [-2.42, 7.29, 24.86], [-4.81, 4.86, 26.69], [3.14, 3.34, 26.36], [-3.05, 6.25, 26.26], [-2.11, 6.97, 27.6], [1.81, 2.75, 28.75], [-0.88, 5.92, 27.92], [-1.24, 1.44, 7.61], [1.26, 8.29, 7.59], [2.43, 7.31, 8.21], [4.84, 4.88, 9.21], [-1.72, 3.44, 9.53], [1.72, 6.31, 9.53], [2.42, 7.31, 10.94], [0.92, 8.35, 11.05], [-0.92, 1.4, 11.05], [1.51, 6.3, 12.14], [-1.51, 3.46, 12.14], [-0.0, 7.31, 12.28], [2.42, 4.88, 13.68], [0.6, 8.34, 13.68], [-0.6, 1.42, 13.68], [-0.0, 2.44, 15.08], [-1.51, 3.46, 15.26], [1.51, 6.29, 15.26], [-0.91, 1.42, 16.3], [0.91, 8.34, 16.3], [-2.42, 2.44, 16.48], [4.84, 4.88, 17.87], [-1.82, 3.46, 17.87], [1.82, 6.29, 17.87], [2.42, 7.32, 19.27], [0.91, 8.34, 19.45], [-0.91, 1.42, 19.45], [1.51, 6.29, 20.49], [-1.51, 3.46, 20.49], [0.0, 7.32, 20.67], [2.42, 4.88, 22.07], [0.6, 8.34, 22.07], [-0.6, 1.42, 22.07], [-0.01, 2.42, 23.47], [-1.5, 3.47, 23.58], [1.5, 6.29, 23.63], [-0.91, 1.43, 24.69], [0.88, 8.33, 24.68], [-2.42, 2.46, 24.81], [-0.0, 4.84, 26.23], [-1.86, 3.55, 26.12], [1.81, 6.27, 26.23], [-2.36, 2.42, 27.55], [1.28, 8.32, 28.07], [-0.78, 1.89, 27.68], [2.33, 5.11, 48.41], [-0.11, 4.42, 47.83], [1.56, 2.71, 47.72], [-0.9, 1.92, 46.81], [1.48, 4.35, 47.07], [-1.75, 5.89, 46.3], [3.11, 4.21, 46.3], [1.34, 6.02, 46.39], [-4.17, 5.18, 45.88], [-2.47, 3.49, 45.79], [0.66, 3.61, 45.63], [-0.25, 7.47, 44.92], [-2.62, 5.08, 45.01], [-1.0, 1.76, 44.29], [-1.07, 4.96, 44.16], [-2.8, 6.68, 44.25], [1.42, 6.0, 43.66], [3.1, 4.25, 43.59], [-3.49, 4.26, 43.67], [0.6, 3.47, 42.91], [3.02, 5.89, 42.89], [-0.22, 7.45, 42.27], [-0.22, 0.88, 42.16], [-1.88, 2.65, 42.19], [-2.64, 6.84, 41.6], [-0.98, 5.07, 41.57], [2.21, 5.15, 41.49], [-3.45, 4.26, 40.87], [-1.02, 6.7, 40.86], [0.59, 3.38, 40.24], [0.59, 6.57, 40.13], [-1.07, 8.34, 40.16], [-1.83, 2.77, 39.57], [-0.17, 1.0, 39.53], [-1.83, 5.96, 39.46], [2.2, 5.08, 38.83], [-0.22, 2.64, 38.83], [-3.45, 4.19, 38.2], [1.4, 2.5, 38.09], [-0.26, 4.27, 38.13], [-1.02, 8.46, 37.53], [0.63, 6.69, 37.5], [-1.02, 1.9, 37.42], [-1.84, 5.89, 36.8], [0.59, 8.33, 36.8], [2.2, 5.01, 36.17], [-2.64, 3.32, 36.06], [-4.3, 5.09, 36.09], [-0.22, 4.4, 35.5], [1.44, 2.63, 35.47], [-0.21, 7.6, 35.39], [-1.04, 1.81, 34.83], [1.39, 4.26, 34.76], [-1.76, 5.9, 34.01], [2.98, 4.14, 33.97], [1.3, 5.89, 34.03], [-4.2, 5.29, 33.5], [-2.53, 3.49, 33.43], [0.56, 3.5, 33.37], [-0.18, 7.57, 32.8], [-2.64, 5.09, 32.66], [-1.29, 1.6, 32.08], [-1.08, 4.93, 31.82], [-2.71, 6.7, 31.88], [1.16, 6.19, 31.16], [2.76, 4.28, 31.01], [-3.54, 4.29, 31.37], [0.48, 3.25, 30.85], [2.84, 6.01, 30.54], [-0.34, 0.87, 30.0], [-1.85, 2.81, 30.01], [2.07, 5.73, 28.87]], "relaxed_positions_A": [[-1.24, 6.32, 7.61], [1.26, 3.41, 7.59], [-2.42, 7.31, 8.21], [-0.0, 4.88, 9.21], [3.12, 3.44, 9.53], [-3.12, 6.31, 9.53], [-2.42, 7.31, 10.94], [0.92, 3.47, 11.05], [-0.92, 6.28, 11.05], [-3.33, 6.3, 12.14], [3.33, 3.46, 12.14], [-0.0, 2.44, 12.28], [-2.42, 4.88, 13.68], [0.6, 3.46, 13.68], [-0.6, 6.29, 13.68], [0.0, 7.32, 15.08], [3.33, 3.46, 15.26], [-3.33, 6.29, 15.26], [-0.91, 6.29, 16.3], [0.91, 3.46, 16.3], [-2.42, 7.32, 16.48], [0.0, 4.88, 17.87], [3.02, 3.46, 17.87], [-3.02, 6.29, 17.87], [2.42, 2.44, 19.27], [0.91, 3.46, 19.45], [-0.91, 6.29, 19.45], [-3.33, 6.29, 20.49], [3.33, 3.46, 20.49], [0.0, 2.44, 20.67], [-2.42, 4.88, 22.07], [0.6, 3.46, 22.07], [-0.6, 6.29, 22.07], [-0.01, 7.33, 23.47], [3.31, 3.47, 23.67], [-3.33, 6.3, 23.65], [-0.93, 6.28, 24.67], [0.93, 3.45, 24.75], [-2.42, 7.3, 24.87], [-4.91, 4.98, 26.72], [3.15, 3.34, 26.39], [-3.05, 6.25, 26.27], [-2.09, 6.94, 27.61], [1.84, 2.64, 28.81], [-0.83, 5.92, 27.91], [-1.24, 1.44, 7.61], [1.26, 8.29, 7.59], [2.43, 7.31, 8.21], [4.84, 4.88, 9.21], [-1.72, 3.44, 9.53], [1.72, 6.31, 9.53], [2.42, 7.31, 10.94], [0.92, 8.35, 11.05], [-0.92, 1.4, 11.05], [1.51, 6.3, 12.14], [-1.51, 3.46, 12.14], [-0.0, 7.31, 12.28], [2.42, 4.88, 13.68], [0.6, 8.34, 13.68], [-0.6, 1.42, 13.68], [0.0, 2.44, 15.08], [-1.51, 3.46, 15.26], [1.51, 6.29, 15.26], [-0.91, 1.42, 16.3], [0.91, 8.34, 16.3], [-2.42, 2.44, 16.48], [4.84, 4.88, 17.87], [-1.82, 3.46, 17.87], [1.82, 6.29, 17.87], [2.42, 7.32, 19.27], [0.91, 8.34, 19.45], [-0.91, 1.42, 19.45], [1.51, 6.29, 20.49], [-1.51, 3.46, 20.49], [0.0, 7.32, 20.67], [2.42, 4.88, 22.07], [0.6, 8.34, 22.07], [-0.6, 1.42, 22.07], [-0.0, 2.42, 23.47], [-1.5, 3.46, 23.57], [1.5, 6.29, 23.63], [-0.9, 1.44, 24.71], [0.89, 8.34, 24.67], [-2.42, 2.48, 24.79], [0.06, 4.89, 26.2], [-1.84, 3.61, 26.08], [1.83, 6.34, 26.25], [-2.35, 2.6, 27.49], [1.26, 8.4, 28.1], [-0.84, 1.99, 27.82], [2.29, 5.07, 48.38], [-0.14, 4.37, 47.8], [1.53, 2.67, 47.7], [-0.94, 1.88, 46.78], [1.44, 4.3, 47.04], [-1.78, 5.85, 46.27], [3.08, 4.16, 46.27], [1.3, 5.97, 46.36], [-4.21, 5.14, 45.85], [-2.51, 3.45, 45.76], [0.63, 3.57, 45.6], [-0.29, 7.43, 44.89], [-2.66, 5.04, 44.98], [-1.04, 1.71, 44.26], [-1.11, 4.92, 44.13], [-2.84, 6.63, 44.22], [1.39, 5.96, 43.64], [3.06, 4.21, 43.56], [-3.53, 4.22, 43.64], [0.56, 3.43, 42.88], [2.98, 5.84, 42.87], [-0.25, 7.4, 42.24], [-0.25, 0.83, 42.13], [-1.91, 2.6, 42.17], [-2.67, 6.79, 41.57], [-1.02, 5.02, 41.54], [2.17, 5.1, 41.46], [-3.49, 4.22, 40.84], [-1.06, 6.66, 40.84], [0.55, 3.34, 40.21], [0.55, 6.52, 40.1], [-1.11, 8.29, 40.13], [-1.87, 2.73, 39.54], [-0.21, 0.96, 39.51], [-1.87, 5.92, 39.43], [2.17, 5.03, 38.8], [-0.25, 2.59, 38.8], [-3.48, 4.15, 38.18], [1.36, 2.46, 38.07], [-0.3, 4.23, 38.1], [-1.06, 8.42, 37.5], [0.6, 6.65, 37.47], [-1.06, 1.85, 37.4], [-1.87, 5.84, 36.77], [0.55, 8.28, 36.77], [2.17, 4.96, 36.14], [-2.68, 3.27, 36.03], [-4.34, 5.04, 36.06], [-0.25, 4.36, 35.47], [1.41, 2.58, 35.44], [-0.25, 7.55, 35.37], [-1.07, 1.77, 34.74], [1.35, 4.22, 34.74], [-1.81, 5.84, 34.01], [2.94, 4.1, 33.98], [1.27, 5.85, 34.03], [-4.24, 5.17, 33.51], [-2.55, 3.43, 33.43], [0.53, 3.47, 33.35], [-0.25, 7.52, 32.72], [-2.69, 5.02, 32.68], [-1.26, 1.51, 32.18], [-1.13, 4.89, 31.82], [-2.79, 6.63, 31.91], [1.17, 6.0, 31.28], [2.84, 4.14, 31.17], [-3.58, 4.24, 31.39], [0.45, 3.23, 30.79], [2.85, 5.86, 30.65], [-0.36, 0.8, 30.05], [-1.95, 2.68, 30.16], [2.11, 5.43, 29.08]], "largest_force_eV_per_A": 0.15}, "notes_on_the_results": {"warnings": ["SrNiF₆'s bare levels, and so the dipole, are those of its partly filled plane, and may be far from a real surface's. So may the line-up, where the crystals hardly bond.", "The joined cell has rearranged, moving an atom of O in CdAs₂O₆ by 1.6 Å, and another search could end elsewhere.", "Alone, the slab of CdAs₂O₆ has rearranged, moving an atom of O by 1.3 Å, much as in the joined cell. Its bare levels are that slab's, and the work is measured against it."]}, "run_times": ["structure search with the learned potential PET-MAD and D3 (162 atoms): 622 s on 16 vCPUs (AMD EPYC).", "r²SCAN+rVV10 potentials and edges of a bulk crystal in our DFT code, 2 runs (8 to 9 atoms): 6 to 7 s each on 16 vCPUs (AMD EPYC).", "HSE06 band edges of a bulk crystal in our DFT code, 2 runs (8 to 9 atoms): 7 to 12 s each on 16 vCPUs (AMD EPYC).", "r²SCAN+rVV10 relaxation of a slab in our DFT code, 3 runs (72 to 162 atoms): 52 to 740 s each on 16 vCPUs (AMD EPYC).", "r²SCAN+rVV10 single point of a slab in our DFT code, 3 runs (72 to 162 atoms): 48 to 378 s each on 16 vCPUs (AMD EPYC, Intel Xeon)."]}